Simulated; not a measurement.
{"formula": "Gd2RuO6", "space_group": "C2/c", "property": "Bader charges", "method": {"name": "r²SCAN, with Bader's analysis of the density", "program": "our DFT code", "known_error": "In our tests on over 100 crystals, our DFT code's and VASP's mean charges of an element differed by 0.01 e in the median, and by about 0.3 e at most, in perchlorates, where our DFT code's match a calculation with all the electrons."}, "notes": ["Sites are numbered by element in the order of the structure's list, and are given only where an element's atoms differ by 0.05 e or more.", "A Bader charge is not an oxidation state: in a salt it's usually smaller, and in an alloy it also counts how the atoms share the space.", "Our own script averages the atoms' charges, and gives any maximum of the density on a bond between two like atoms of a non-metal or metalloid to those atoms.", "The remaining notes are on the crystal's structure and ground state.", "r²SCAN can choose the wrong magnetic order, or give one to a crystal that really has none."], "caution": "The crystal's structure or ground state is in some doubt; see the notes after the results.", "values": {"mean_charges_e": {"Gd": 2.2, "Ru": 2.21, "O": -1.1}, "charges_of_unlike_sites_e": {"Gd1": 2.18, "Gd2": 2.23, "Gd3": 2.2, "O1": -1.27, "O2": -0.97, "O3": -1.36, "O4": -0.98, "O5": -1.0, "O6": -1.03}, "mean_basin_volumes_Å3": {"Gd": 14.2, "Ru": 10.4, "O": 13.2}}, "structure": {"cell": {"a": 16.333, "b": 11.218, "c": 5.443, "beta": 108.43}, "sites": [["Gd", "4e", 0, 0.1074, 0.25], ["Gd", "4e", 0, 0.6333, 0.25], ["Gd", "8f", 0.176, 0.1099, 0.8749], ["Ru", "8f", 0.1506, 0.3523, 0.45], ["O", "8f", 0.0738, 0.2362, 0.5872], ["O", "8f", 0.0782, 0.4646, 0.4865], ["O", "8f", 0.0929, 0.0184, 0.0716], ["O", "8f", 0.1066, 0.2797, 0.1425], ["O", "8f", 0.2298, 0.2964, 0.7378], ["O", "8f", 0.2313, 0.4476, 0.3702]], "relaxed_in": "r²SCAN", "starting_structure": "a guess, made by putting other elements into another crystal's structure, and relaxing or resizing it with learned potentials"}, "ground_state": {"method": "r²SCAN", "program": "our DFT code", "energy_above_hull_meV_per_atom": 12, "magnetic_order": "antiferromagnetic", "kind_of_order_is_decided_in_this_method": false}, "notes_on_the_results": {"notes": ["The remaining notes are on the crystal's structure and ground state.", "The magnetic order is undecided, since the lowest states are too close to rank with confidence.", "Without a U, the gap in r²SCAN of a compound with moments on an open d shell can be several times too narrow.", "The ground state leaves out spin–orbit coupling, which is strong on Ru, and can change or remove the moments, and with them the order and any gap."]}, "run_times": {"this_property": ["Our DFT code, r²SCAN single point with Bader charges (72 atoms, 48 k-points, spin-polarised): 5.9 min on 16 vCPUs (AMD EPYC)."]}}